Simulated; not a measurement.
{"formula": "Sr6Se5", "space_group": "C2/m", "property": "Seebeck coefficient against doping and temperature", "of": {"carriers": "electrons"}, "method": {"name": "Boltzmann equation at a constant relaxation time, on HSE06's bands with spin–orbit coupling, as our own script fitted them to its levels and r²SCAN's", "program": "The DFT code and BoltzTraP2 26.3.1", "known_error": "In our tests on 16 doped crystals with gaps under 1 eV in r²SCAN, it missed 66 measured coefficients by 20 μV/K in the median, and nine in ten by under 70."}, "notes": ["BoltzTraP2 interpolated the bands from 425 k-points that symmetry leaves distinct, and misses further points near the edges by about 2 meV.", "Each mass is that of one parabolic band with as many electrons and the same conductivity or Seebeck coefficient. Those are of the electrons alone, and count the undoped crystal's own among them.", "The values without an axis are for grains of all orientations side by side. In so low a symmetry the axes are the conductivity's principal ones, which are found anew at each doping and temperature.", "While one sign of carrier conducts, the coefficient depends on how the relaxation time changes with energy, and not on its length. The second set of values has scattering in proportion to the density of states, which in doped crystals missed measurements by more, nearly always falling short, and sometimes had the wrong sign.", "The highest power factor is sought among the dopings of 10¹⁷ to 10²¹ per cm³ that give the coefficient the carriers' own sign, and leave the Fermi level within 0.5 eV of the gap.", "Doping only moves the Fermi level in the static crystal's bands, which is crude at 10²¹ per cm³. Phonon drag and polarons are left out, and whether the crystal can be so doped or so heated isn't calculated."], "caution": "The crystal's structure or ground state is in some doubt; see the notes after the results.", "values": {"net_doping_per_cm3": [1e+18, 1e+19, 1e+20, 1e+21], "seebeck_coefficient_microvolt_per_K": {"300 K": [-523, -326, -146, -30], "600 K": [-574, -412, -219, -60], "900 K": [-376, -403, -262, -89]}, "seebeck_coefficient_with_scattering_by_density_of_states_microvolt_per_K": {"300 K": [-473, -278, -108, -11], "600 K": [-548, -364, -176, -30], "900 K": [-408, -380, -218, -50]}, "seebeck_coefficient_by_axis_microvolt_per_K": {"best conducting": {"300 K": [-524, -327, -147, -27], "600 K": [-582, -414, -222, -67], "900 K": [-341, -410, -261, -97]}, "second": {"300 K": [-523, -327, -146, -37], "600 K": [-566, -414, -223, -56], "900 K": [-409, -398, -268, -79]}, "third": {"300 K": [-522, -326, -144, -23], "600 K": [-574, -406, -213, -56], "900 K": [-379, -399, -255, -91]}}, "conductivity_over_relaxation_time_1e18_per_ohm_m_s": {"300 K": [0.05, 0.5, 5.0, 41], "600 K": [0.055, 0.48, 4.7, 38], "900 K": [0.33, 0.59, 4.4, 36]}, "conductivity_over_relaxation_time_by_axis_1e18_per_ohm_m_s": {"best conducting": {"300 K": [0.053, 0.53, 5.3, 47], "600 K": [0.059, 0.52, 5.1, 43], "900 K": [0.36, 0.64, 4.8, 41]}, "second": {"300 K": [0.051, 0.51, 5.0, 44], "600 K": [0.056, 0.49, 4.8, 42], "900 K": [0.35, 0.62, 4.6, 38]}, "third": {"300 K": [0.047, 0.47, 4.6, 31], "600 K": [0.05, 0.44, 4.3, 31], "900 K": [0.29, 0.52, 3.8, 29]}}, "undoped_seebeck_coefficient_microvolt_per_K": {"600 K": -497, "900 K": -364}, "undoped_seebeck_coefficient_with_scattering_by_density_of_states_microvolt_per_K": {"600 K": -610, "900 K": -409}, "undoped_seebeck_coefficient_by_axis_microvolt_per_K": {"best conducting": {"600 K": -422, "900 K": -324}, "second": {"600 K": -550, "900 K": -403}, "third": {"600 K": -529, "900 K": -370}}, "undoped_conductivity_over_relaxation_time_1e18_per_ohm_m_s": {"600 K": 0.021, "900 K": 0.31}, "undoped_conductivity_over_relaxation_time_by_axis_1e18_per_ohm_m_s": {"best conducting": {"600 K": 0.023, "900 K": 0.34}, "second": {"600 K": 0.021, "900 K": 0.33}, "third": {"600 K": 0.018, "900 K": 0.27}}, "undoped_carriers_of_each_sign_per_cm3": {"600 K": 3.8e+17, "900 K": 6.2e+18}, "fermi_level_above_the_conduction_band_bottom_eV": {"300 K": [-0.09, -0.03, 0.05, 0.27], "600 K": [-0.23, -0.12, 0.01, 0.26], "900 K": [-0.26, -0.21, -0.04, 0.24]}, "conductivity_mass_in_electron_masses": {"300 K": [0.56, 0.56, 0.57, 0.69], "600 K": [0.59, 0.59, 0.6, 0.73], "900 K": [0.63, 0.63, 0.64, 0.78]}, "seebeck_mass_in_electron_masses": {"300 K": [1.3, 1.3, 1.3, 0.98], "600 K": [1.2, 1.2, 1.2, 1.0], "900 K": [1.2, 1.2, 1.2, 1.0]}, "highest_power_factor_over_relaxation_time_1e10_W_per_m_K2_s": {"300 K": 11, "600 K": 26, "900 K": 38}, "doping_at_that_power_factor_per_cm3": {"300 K": 1e+20, "600 K": 2e+20, "900 K": 3e+20}, "seebeck_coefficient_at_that_power_factor_microvolt_per_K": {"300 K": -136, "600 K": -154, "900 K": -164}, "gap_of_these_bands_eV": 0.71}, "structure": {"cell": {"a": 7.625, "b": 13.206, "c": 7.627, "beta": 109.5}, "sites": [["Sr", "4i", 0.252, 0, 0.7492], ["Sr", "8j", 0.2482, 0.3346, 0.7484], ["Se", "2a", 0, 0, 0], ["Se", "4g", 0, 0.3322, 0], ["Se", "4h", 0, 0.1665, 0.5]], "relaxed_in": "r²SCAN+rVV10", "starting_structure": "a guess, made by putting other elements into a known structure and scaling its cell"}, "ground_state": {"method": "r²SCAN+rVV10", "program": "dft", "energy_above_hull_meV_per_atom": 43, "magnetic_order": "none"}, "notes_on_the_results": {"notes": ["The bands are r²SCAN's, corrected by a fit to HSE06's own levels at 38 k-points. Near the edges the fit misses a point that is left out of it by about 1 meV, on average.", "The bands have a gap of 0.71 eV, against a gap of 0.43 eV in r²SCAN with spin–orbit coupling. HSE06 was made self-consistent on a thin k-mesh, which can widen a narrow gap by about 0.05 eV.", "Within 0.3 eV of their bottom, the conduction bands have minima at the zone-boundary point k = (0.5, 0.5, −0.5) (2 valleys), at the zone-boundary point k = (0, 1, 0) (one valley) and at a point near k = (0.6, 0, −0.4) (2 valleys, 0.30 eV higher). Here k is in the reciprocal axes of the conventional cell. Valleys with a barrier of under 15 meV between them count as one.", "The undoped crystal's own electrons and holes change the coefficient by 10 μV/K or more up to 10¹⁸ per cm³ at 600 K and up to 10¹⁹ at 900 K, and the second set's often at heavier doping and lower temperature too. Those values hang on the gap, and on giving electrons and holes the same relaxation time.", "The undoped values hang on the gap, and the coefficient above all on the assumption that electrons and holes have the same relaxation time. At 300 K the gap is too wide for the sums to give them.", "The remaining notes are on the crystal's structure and ground state.", "In r²SCAN+rVV10, a gap as narrow as this crystal's is often half the real one, or less."]}, "run_times": {"this_property": ["r²SCAN single point, 2 runs (11 atoms): 12 s (3×3×3 k-mesh) and 17 s (96 k-points) on 4 vCPUs (AMD EPYC).", "r²SCAN single point with band energies, 2 runs (11 atoms, 4×4×4 k-mesh): 10 s (bands at 45 k-points) and 15 s (bands at 95 k-points) on 16 vCPUs (AMD EPYC).", "r²SCAN+SOC single point with band energies, 8 runs (11 atoms, 60 k-points): from 15 s (bands at 2 k-points) to 77 s (bands at 93 k-points) on 16 vCPUs (Intel Xeon), summing to 6.7 min.", "Gaussian-process model of a hybrid's correction to the bands, 3 runs: 1 to 2 s each on 4 vCPUs (Intel Xeon), summing to 5 s.", "HSE06+SOC single point with band energies, 3 runs (11 atoms, 18 k-points, light settings): from 82 s (bands at 9 k-points) to 1.9 min (bands at 12 k-points) on 32 vCPUs (Intel Xeon), summing to 5.1 min.", "BoltzTraP2, band interpolation and Boltzmann transport (11 atoms, 5 bands, 425 irreducible k-points): 6 s on 4 vCPUs (Intel Xeon).", "BoltzTraP2, band interpolation and search for valleys (11 atoms, 5 bands, 425 irreducible k-points): 5 s on 4 vCPUs (Intel Xeon).", "Together these used 4.7 vCPU-hours."]}}